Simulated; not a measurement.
{"material": "I4₁/amd CaCrO₄(101) on F-43m InP(100)", "family": "junctions of semiconductors and insulators", "design": {"substrate": "InP", "film": "CaCrO4", "fit": 1}, "method": "One abrupt interface between two stoichiometric slabs in vacuum, at 0 K, with the film strained to the substrate. Indices are on the axes of each space group's standard setting. Each crystal was relaxed beforehand in r²SCAN+rVV10 in VASP. The learned potential PET-MAD ranked its faces and endings, and with D3 chose the arrangement, and but for magnetic metals and some other magnets set the film's thinning and inner displacements and each slab's far face, which DFT holds as they are. r²SCAN+rVV10 in our DFT code (PAW, 480 eV, dipole correction) relaxed up to 6 Å on each side of the interface, and the same atoms of each slab alone, for up to three pairs of endings. The values are those of the pair with the highest work of separation less the cost of its two cuts, which is the potential's less what the bare slabs gain in DFT. Band edges are those of the unstrained bulk crystals in HSE06, plus any spin–orbit shift from r²SCAN in VASP, lined up by the atoms' potentials in each slab's middle, and followed to the interface along any field there.", "check_against_measurements": {"summary": "The valence offsets were compared with published measurements on 103 pairs, whatever face was measured, and the conduction offsets on 40, many of them derived from measured gaps. They were 0.91 and 0.93 eV off (root mean square). Half of the valence offsets were within 0.38 eV, but 19 missed by over 1 eV, and the worst by 3.9 eV. Sorted afterwards, those with a face that is said to be made neutral by a partly filled plane, or with a warning of a field, did no better than predicting no change, and those with a gap of over 6 eV were about 1.2 eV off. The work and the dipole are unchecked. About a fifth of the library was added after this comparison: most of its magnets, ordered alloys and semimetals, every crystal of over 24 atoms, and those with Pr, Nd or a noble gas.", "properties": {"valence offset": {"bar": "missed, with a mean error in a change of 0.92 eV, against a bar of 0.35 and 1.76 for predicting no change", "least_change_taken_as_resolved": "0.95 eV"}, "conduction offset": {"bar": "missed, with a mean error in a change of 0.70 eV, against a bar of 0.35 and 1.42 for predicting no change", "least_change_taken_as_resolved": "0.95 eV"}}}, "known_limit": "Our DFT code often warns that a k-mesh, which is shifted off Γ, lacks the crystal's symmetry. For 107 bulk crystals with that warning, the HSE06 gaps were within 0.1 eV of VASP's. Its effect on the slabs is untested.", "warnings": ["Nothing tests how far the two crystals would react in time, or whether this interface could be grown. Other faces, endings or oxygen contents can give very different values."], "caution": "Some of these results are doubtful; see the notes after them.", "substrate": {"formula": "InP", "space_group": "F-43m", "lattice_lengths_A": [5.886, 5.886, 5.886], "face": "(100)", "cells_in_the_ending": 2, "outer_planes_before_relaxing": "In, P₂ at 1.5 Å, In₂ at 2.9 Å", "on_the_relaxed_bare_face": "each element's outermost atom lies at a depth of 0.0 Å for In and 0.3 Å for P", "hse06_gap_eV": 1.38, "r2scan_rvv10_gap_without_spin_orbit_coupling_eV": 1.06, "spin_orbit_coupling_included": true, "bare_ionisation_energy_eV": 5.14, "bare_electron_affinity_eV": 3.76}, "film": {"formula": "CaCrO4", "space_group": "I4_1/amd", "lattice_lengths_A": [7.217, 7.217, 6.256], "face": "(101)", "cells_in_the_ending": 1, "outer_planes_before_relaxing": "Ca, O₂ at 0.4 Å, O at 0.7 Å, CrO at 1.1 Å", "on_the_relaxed_bare_face": "each element's outermost atom lies at a depth of 0.0 Å for O, 0.1 Å for Ca and 0.8 Å for Cr", "note": "The lattice lengths are the unstrained crystal's, and the bare levels the strained film's.", "hse06_gap_eV": 3.56, "r2scan_rvv10_gap_without_spin_orbit_coupling_eV": 2.47, "spin_orbit_coupling_included": false, "bare_ionisation_energy_eV": 6.97, "bare_electron_affinity_eV": 3.41}, "fit": "3 cells of CaCrO₄(101) on 6 of InP(100), with [1-1-1] along [001], in 103.9 Å² and 240 atoms; the film is strained by +4.0% and −3.3% in the plane and −0.4% along its normal", "values": {"valence_offset_eV": -3.06, "conduction_offset_eV": -0.88, "work_of_separation_J_per_m2": 0.73, "shortest_distance_across_A": 2.23, "interface_dipole_eV": -1.24, "alignment": "staggered (type II), with the lower conduction edge in CaCrO₄ and the higher valence edge in InP"}, "standard_errors": {"valence_offset_eV": 0.2, "conduction_offset_eV": 0.2, "interface_dipole_eV": 0.2}, "definitions": {"valence_offset_eV": "The film's valence edge less the substrate's.", "conduction_offset_eV": "The film's conduction edge less the substrate's.", "work_of_separation_J_per_m2": "The energy to part the interface into two relaxed slabs, with the film still strained.", "shortest_distance_across_A": "The shortest distance between an atom of the substrate and one of the film.", "interface_dipole_eV": "How far joining raises the film's levels against the substrate's, from where a common vacuum level puts them.", "standard_errors": "Rough allowances for tied endings, a field in a slab, charge in r²SCAN's bands or a semimetal's gap on the k-mesh. They aren't statistical, and leave out the method's own error."}, "search": ["the learned potential PET-MAD, with D3's dispersion, relaxed 64 placings of 4 pairs of endings, and has a work of separation of 0.85 J/m² for this one", "InP(100) is made neutral by a partly filled outer plane, and ends, before relaxing and in 2 cells of its face, in In, P₂ at 1.5 Å, In₂ at 2.9 Å", "CaCrO₄ ends, before relaxing and in one cell of its face, in Ca, O₂ at 0.4 Å, O at 0.7 Å, CrO at 1.1 Å"], "other_endings": ["in the same DFT with InP ending in P, In₂ at 1.5 Å, P₂ at 2.9 Å and CaCrO₄ ending in O, CrO at 1.7 Å, O₂ at 2.4 Å, Ca at 2.8 Å, which ranks 0.14 J/m² behind: valence offset −2.22 eV, conduction offset −0.05 eV, dipole +1.47 eV and work of separation 0.96 J/m², with a bare ionisation energy of 6.00 eV for InP, a bare ionisation energy of 9.70 eV for CaCrO₄ and O–In nearest across (its joined cell's furthest atom, of P, moved 1.95 Å; less sure, for next to no gap in the joined cell, states deep in a bare slab's gap, a rearranged joined cell and a rearranged bare slab)", "in the same DFT with CaCrO₄ ending in O, CrO at 1.7 Å, O₂ at 2.4 Å, Ca at 2.8 Å, which ranks 0.44 J/m² behind: valence offset −3.13 eV, conduction offset −0.96 eV, dipole +1.42 eV and work of separation 0.32 J/m², with a bare ionisation energy of 9.70 eV for CaCrO₄ and O–In nearest across (its joined cell's furthest atom, of In, moved 1.03 Å; less sure, for charge in r²SCAN's own bands)"], "bonding": "shortest distance across 2.23 Å (O–In, the film's atom first); contacts within 1.17 times their covalent radii and 0.7 Å of both atoms' shortest: O–In 3.8 per nm² at 2.23–2.31 Å, Ca–P 3.8 per nm² at 2.91–3.13 Å", "structure": {"cell_A": [[4.162, 4.162, 0.0], [-12.486, 12.486, 0.0], [0.0, 0.0, 53.76]], "symbols": "In P P In In P P In In P P In In P P In In P P In In P P In In P P In In P P In In P P In In P P In In P P In In P P In In P P In In P P In In P P In In P P In In P P In In P P In In P P In In P P In In P P In In P P In In P P In In P P In Ca O O O O Cr Cr O O O O Ca Ca O O O O Cr Cr O O O O Ca Ca O O O O Cr Cr O O O O Ca Ca O O O O Cr Cr O O O O Ca Ca O O O O Cr Cr O O O O Ca Ca O O O O Cr Cr O O O O Ca Ca O O O O Cr Cr O O O O Ca Ca O O O O Cr Cr O O O O Ca Ca O O O O Cr Cr O O O O Ca Ca O O O O Cr Cr O O O O Ca Ca O O O O Cr Cr O O O O Ca Ca O O O O Cr Cr O O O O Ca", "substrate_atoms": 96, "positions_from_the_learned_potential_A": [[-0.0, 0.0, 6.55], [0.0, 5.95, 6.76], [0.0, 2.39, 6.76], [-10.4, 14.57, 8.31], [2.08, 6.24, 8.31], [-2.09, 4.16, 9.8], [2.09, 4.16, 9.8], [-12.49, 12.49, 11.27], [0.0, 4.16, 11.27], [0.0, 6.24, 12.74], [0.0, 2.08, 12.74], [-10.41, 14.57, 14.21], [-2.08, 2.08, 14.21], [-2.08, 4.16, 15.68], [2.08, 4.16, 15.68], [-12.49, 12.49, 17.15], [0.0, 4.16, 17.15], [0.0, 6.24, 18.62], [0.0, 2.08, 18.62], [2.08, 2.08, 20.09], [-2.08, 2.08, 20.09], [-2.08, 4.16, 21.57], [2.08, 4.16, 21.57], [-12.49, 12.49, 23.04], [0.0, 4.16, 23.04], [0.06, 6.25, 24.51], [-0.02, 2.09, 24.52], [2.04, 2.15, 26.03], [-2.06, 2.15, 26.11], [-2.2, 4.23, 27.62], [2.35, 4.19, 27.54], [0.11, 4.3, 28.64], [-4.16, 4.17, 6.55], [-4.16, 10.11, 6.76], [-4.16, 6.55, 6.76], [-2.08, 6.24, 8.31], [-2.08, 10.4, 8.31], [-6.25, 8.32, 9.8], [-2.07, 8.32, 9.8], [-4.16, 4.16, 11.27], [-4.16, 8.32, 11.27], [-4.16, 10.41, 12.74], [-4.16, 6.24, 12.74], [-2.08, 6.24, 14.21], [-2.08, 10.41, 14.21], [-6.24, 8.32, 15.68], [-2.08, 8.32, 15.68], [-4.16, 4.16, 17.15], [-4.16, 8.32, 17.15], [-4.16, 10.41, 18.62], [-4.16, 6.24, 18.62], [-2.08, 6.24, 20.09], [-2.08, 10.41, 20.09], [-6.24, 8.32, 21.57], [-2.08, 8.32, 21.57], [-4.16, 4.16, 23.04], [-4.16, 8.32, 23.04], [-4.13, 10.39, 24.44], [-4.13, 6.24, 24.51], [-2.02, 6.22, 26.01], [-2.08, 10.37, 25.99], [-6.63, 8.36, 27.36], [-1.89, 8.3, 27.53], [-4.29, 8.24, 28.01], [-8.33, 8.33, 6.55], [-8.32, 14.27, 6.76], [-8.32, 10.71, 6.76], [-6.24, 10.4, 8.31], [-6.25, 14.57, 8.31], [-10.41, 12.48, 9.8], [-6.24, 12.48, 9.8], [-8.32, 8.32, 11.27], [-8.32, 12.49, 11.27], [-8.32, 14.57, 12.74], [-8.32, 10.41, 12.74], [-6.24, 10.41, 14.21], [-6.24, 14.57, 14.21], [-10.41, 12.49, 15.68], [-6.24, 12.49, 15.68], [-8.32, 8.32, 17.15], [-8.32, 12.49, 17.15], [-8.32, 14.57, 18.62], [-8.32, 10.41, 18.62], [-6.24, 10.41, 20.09], [-6.24, 14.57, 20.09], [-10.41, 12.49, 21.57], [-6.24, 12.49, 21.57], [-8.32, 8.32, 23.04], [-8.32, 12.49, 23.04], [-8.38, 14.56, 24.49], [-8.37, 10.42, 24.44], [-6.25, 10.33, 25.83], [-6.29, 14.56, 25.93], [-10.64, 12.46, 27.45], [-5.98, 12.4, 27.29], [-8.29, 12.36, 28.09], [-1.98, 7.33, 47.13], [-4.25, 7.28, 47.2], [-6.84, 7.79, 47.21], [-5.18, 10.54, 46.68], [-1.81, 9.48, 46.5], [-5.66, 6.96, 46.45], [-5.18, 10.78, 45.09], [-2.14, 6.86, 44.92], [-5.6, 7.32, 44.85], [-3.81, 4.75, 44.42], [-4.02, 9.89, 44.33], [-1.9, 9.06, 43.96], [-5.55, 8.68, 42.83], [-7.86, 8.84, 42.39], [-3.39, 7.81, 42.43], [-5.95, 6.3, 42.08], [-5.35, 10.86, 41.71], [-2.27, 6.94, 41.61], [-5.87, 6.63, 40.46], [-5.56, 8.26, 40.36], [-2.2, 7.28, 40.0], [-3.06, 10.29, 39.69], [-4.75, 5.76, 39.65], [-5.35, 10.41, 39.27], [-2.0, 8.71, 38.1], [-4.29, 8.83, 37.68], [-6.76, 9.2, 37.72], [-2.38, 6.3, 37.37], [-5.95, 6.7, 37.0], [-5.64, 8.32, 36.9], [-2.3, 6.63, 35.76], [-1.99, 8.26, 35.65], [-5.57, 8.66, 35.29], [-3.65, 6.12, 34.98], [-3.96, 11.3, 34.94], [-5.96, 6.24, 34.58], [-5.42, 10.09, 33.44], [-0.78, 8.71, 33.04], [-3.31, 9.26, 32.96], [-5.65, 7.61, 32.52], [-2.48, 6.67, 32.38], [-2.16, 8.3, 32.28], [-5.8, 7.98, 30.94], [-5.63, 9.61, 30.8], [-2.03, 8.56, 30.7], [-7.24, 7.49, 30.41], [-4.58, 7.26, 29.98], [-2.54, 6.17, 30.12], [-4.75, 12.88, 47.13], [-7.02, 12.83, 47.2], [-9.61, 13.34, 47.21], [-7.95, 16.09, 46.68], [-8.74, 10.87, 46.5], [-8.43, 12.51, 46.45], [-12.11, 12.17, 45.09], [-4.92, 12.41, 44.92], [-8.38, 12.87, 44.85], [-6.59, 10.3, 44.42], [-10.96, 11.27, 44.33], [-8.84, 10.45, 43.96], [-8.33, 14.23, 42.83], [1.86, 1.9, 42.39], [-6.17, 13.36, 42.43], [-8.72, 11.85, 42.08], [-8.13, 16.41, 41.71], [-5.05, 12.49, 41.61], [-8.64, 12.18, 40.46], [-8.34, 13.81, 40.36], [-4.97, 12.83, 40.0], [-10.0, 11.68, 39.69], [-7.52, 11.31, 39.65], [-8.12, 15.96, 39.27], [-8.94, 10.1, 38.1], [-7.06, 14.38, 37.68], [-9.54, 14.75, 37.72], [-5.15, 11.85, 37.37], [-8.72, 12.25, 37.0], [-8.42, 13.87, 36.9], [-5.08, 12.18, 35.76], [-8.93, 9.64, 35.65], [-8.34, 14.21, 35.29], [-6.43, 11.67, 34.98], [-10.89, 12.69, 34.94], [-8.73, 11.77, 34.62], [-8.2, 15.63, 33.45], [-7.69, 10.14, 32.93], [-10.24, 10.66, 33.0], [-8.55, 13.16, 32.68], [-5.27, 12.27, 32.39], [-9.11, 9.73, 32.25], [-8.67, 13.5, 31.1], [-8.32, 15.1, 30.93], [-9.1, 9.98, 30.65], [-10.13, 13.18, 30.52], [-7.61, 12.57, 30.15], [-5.34, 11.85, 30.11], [0.8, 1.78, 47.13], [-1.47, 1.73, 47.2], [0.1, 6.4, 47.21], [-2.4, 4.99, 46.68], [0.97, 3.93, 46.5], [1.28, 5.57, 46.45], [-2.4, 5.23, 45.09], [0.63, 1.31, 44.92], [1.34, 5.93, 44.85], [3.13, 3.36, 44.42], [-1.25, 4.34, 44.33], [0.87, 3.51, 43.96], [-2.78, 3.13, 42.83], [-0.92, 7.45, 42.39], [-0.62, 2.26, 42.43], [0.99, 4.91, 42.08], [-2.58, 5.31, 41.71], [0.5, 1.39, 41.61], [1.07, 5.25, 40.46], [1.38, 6.87, 40.36], [0.58, 1.73, 40.0], [-0.28, 4.74, 39.69], [2.19, 4.37, 39.65], [-2.57, 4.86, 39.27], [0.77, 3.16, 38.1], [-1.51, 3.28, 37.68], [0.17, 7.81, 37.72], [0.4, 0.75, 37.37], [0.99, 5.31, 37.0], [1.3, 6.94, 36.9], [0.47, 1.08, 35.76], [0.78, 2.71, 35.65], [-2.79, 3.11, 35.29], [3.28, 4.74, 34.98], [-1.18, 5.75, 34.94], [0.97, 4.88, 34.61], [-2.69, 4.55, 33.45], [1.97, 3.19, 32.76], [-0.57, 3.66, 32.84], [0.96, 6.18, 32.56], [0.26, 1.16, 32.27], [0.55, 2.76, 32.07], [1.08, 6.55, 30.98], [-2.9, 4.02, 30.93], [0.56, 3.02, 30.41], [-0.24, 5.96, 30.08], [2.35, 5.81, 30.33], [0.13, 0.47, 29.89]], "relaxed_positions_A": [[-0.0, 0.0, 6.55], [0.0, 5.95, 6.76], [0.0, 2.39, 6.76], [-10.4, 14.57, 8.31], [2.08, 6.24, 8.31], [-2.09, 4.16, 9.8], [2.09, 4.16, 9.8], [-12.49, 12.49, 11.27], [0.0, 4.16, 11.27], [0.0, 6.24, 12.74], [0.0, 2.08, 12.74], [-10.41, 14.57, 14.21], [-2.08, 2.08, 14.21], [-2.08, 4.16, 15.68], [2.08, 4.16, 15.68], [-12.49, 12.49, 17.15], [0.0, 4.16, 17.15], [0.0, 6.24, 18.62], [0.0, 2.08, 18.62], [2.08, 2.08, 20.09], [-2.08, 2.08, 20.09], [-2.08, 4.16, 21.57], [2.08, 4.16, 21.57], [-12.49, 12.49, 23.04], [0.0, 4.16, 23.04], [0.06, 6.25, 24.53], [-0.01, 2.1, 24.54], [2.05, 2.13, 26.05], [-2.06, 2.13, 26.11], [-2.21, 4.23, 27.65], [2.37, 4.19, 27.61], [0.1, 4.32, 28.6], [-4.16, 4.17, 6.55], [-4.16, 10.11, 6.76], [-4.16, 6.55, 6.76], [-2.08, 6.24, 8.31], [-2.08, 10.4, 8.31], [-6.25, 8.32, 9.8], [-2.07, 8.32, 9.8], [-4.16, 4.16, 11.27], [-4.16, 8.32, 11.27], [-4.16, 10.41, 12.74], [-4.16, 6.24, 12.74], [-2.08, 6.24, 14.21], [-2.08, 10.41, 14.21], [-6.24, 8.32, 15.68], [-2.08, 8.32, 15.68], [-4.16, 4.16, 17.15], [-4.16, 8.32, 17.15], [-4.16, 10.41, 18.62], [-4.16, 6.24, 18.62], [-2.08, 6.24, 20.09], [-2.08, 10.41, 20.09], [-6.24, 8.32, 21.57], [-2.08, 8.32, 21.57], [-4.16, 4.16, 23.04], [-4.16, 8.32, 23.04], [-4.12, 10.39, 24.46], [-4.14, 6.23, 24.53], [-2.02, 6.22, 26.01], [-2.08, 10.37, 26.0], [-6.65, 8.37, 27.41], [-1.89, 8.29, 27.58], [-4.29, 8.29, 27.96], [-8.33, 8.33, 6.55], [-8.32, 14.27, 6.76], [-8.32, 10.71, 6.76], [-6.24, 10.4, 8.31], [-6.25, 14.57, 8.31], [-10.41, 12.48, 9.8], [-6.24, 12.48, 9.8], [-8.32, 8.32, 11.27], [-8.32, 12.49, 11.27], [-8.32, 14.57, 12.74], [-8.32, 10.41, 12.74], [-6.24, 10.41, 14.21], [-6.24, 14.57, 14.21], [-10.41, 12.49, 15.68], [-6.24, 12.49, 15.68], [-8.32, 8.32, 17.15], [-8.32, 12.49, 17.15], [-8.32, 14.57, 18.62], [-8.32, 10.41, 18.62], [-6.24, 10.41, 20.09], [-6.24, 14.57, 20.09], [-10.41, 12.49, 21.57], [-6.24, 12.49, 21.57], [-8.32, 8.32, 23.04], [-8.32, 12.49, 23.04], [-8.38, 14.56, 24.51], [-8.38, 10.42, 24.45], [-6.25, 10.32, 25.82], [-6.29, 14.56, 25.93], [-10.64, 12.44, 27.51], [-5.96, 12.4, 27.31], [-8.28, 12.34, 28.04], [-1.98, 7.29, 47.1], [-4.25, 7.24, 47.17], [-6.84, 7.75, 47.17], [-5.19, 10.51, 46.65], [-1.81, 9.45, 46.47], [-5.66, 6.92, 46.42], [-5.18, 10.75, 45.06], [-2.15, 6.83, 44.89], [-5.61, 7.29, 44.82], [-3.82, 4.71, 44.38], [-4.03, 9.85, 44.3], [-1.91, 9.03, 43.93], [-5.56, 8.65, 42.8], [-7.86, 8.8, 42.35], [-3.4, 7.78, 42.39], [-5.95, 6.27, 42.05], [-5.36, 10.83, 41.68], [-2.28, 6.91, 41.58], [-5.87, 6.6, 40.43], [-5.57, 8.23, 40.33], [-2.2, 7.24, 39.96], [-3.06, 10.26, 39.66], [-4.75, 5.73, 39.62], [-5.35, 10.38, 39.24], [-2.01, 8.68, 38.07], [-4.3, 8.8, 37.65], [-6.77, 9.16, 37.68], [-2.38, 6.26, 37.34], [-5.95, 6.66, 36.97], [-5.65, 8.29, 36.87], [-2.31, 6.6, 35.72], [-2.0, 8.22, 35.62], [-5.57, 8.62, 35.25], [-3.66, 6.09, 34.95], [-3.96, 11.27, 34.91], [-5.96, 6.21, 34.52], [-5.43, 10.06, 33.38], [-0.78, 8.69, 33.04], [-3.31, 9.23, 32.98], [-5.64, 7.6, 32.54], [-2.49, 6.64, 32.35], [-2.17, 8.27, 32.27], [-5.79, 7.97, 30.96], [-5.65, 9.62, 30.86], [-2.05, 8.57, 30.7], [-7.24, 7.47, 30.45], [-4.59, 7.27, 30.01], [-2.54, 6.19, 30.06], [-4.76, 12.84, 47.1], [-7.03, 12.79, 47.17], [-9.62, 13.3, 47.17], [-7.96, 16.06, 46.65], [-8.75, 10.84, 46.47], [-8.44, 12.47, 46.42], [-12.12, 12.13, 45.06], [-4.92, 12.38, 44.89], [-8.38, 12.84, 44.82], [-6.59, 10.26, 44.38], [-10.97, 11.24, 44.3], [-8.85, 10.41, 43.93], [-8.33, 14.2, 42.8], [1.85, 1.86, 42.35], [-6.17, 13.33, 42.39], [-8.73, 11.82, 42.05], [-8.13, 16.38, 41.68], [-5.05, 12.46, 41.58], [-8.65, 12.15, 40.43], [-8.34, 13.78, 40.33], [-4.98, 12.79, 39.96], [-10.0, 11.64, 39.66], [-7.53, 11.27, 39.62], [-8.13, 15.93, 39.24], [-8.94, 10.06, 38.07], [-7.07, 14.35, 37.65], [-9.54, 14.71, 37.68], [-5.16, 11.81, 37.34], [-8.73, 12.21, 36.97], [-8.42, 13.84, 36.87], [-5.08, 12.14, 35.72], [-8.94, 9.61, 35.62], [-8.35, 14.17, 35.25], [-6.43, 11.64, 34.95], [-10.9, 12.66, 34.91], [-8.73, 11.75, 34.55], [-8.22, 15.63, 33.39], [-7.7, 10.12, 32.95], [-10.24, 10.65, 32.98], [-8.56, 13.19, 32.66], [-5.3, 12.26, 32.38], [-9.12, 9.71, 32.23], [-8.65, 13.55, 31.08], [-8.29, 15.16, 30.95], [-9.09, 9.96, 30.64], [-10.11, 13.27, 30.49], [-7.6, 12.62, 30.15], [-5.34, 11.83, 30.09], [0.79, 1.74, 47.1], [-1.48, 1.69, 47.17], [0.09, 6.37, 47.17], [-2.41, 4.96, 46.65], [0.96, 3.9, 46.47], [1.27, 5.54, 46.42], [-2.41, 5.2, 45.06], [0.63, 1.28, 44.89], [1.33, 5.9, 44.82], [3.12, 3.32, 44.38], [-1.25, 4.3, 44.3], [0.87, 3.48, 43.93], [-2.78, 3.1, 42.8], [-0.93, 7.41, 42.35], [-0.62, 2.23, 42.39], [0.99, 4.88, 42.05], [-2.58, 5.28, 41.68], [0.5, 1.36, 41.58], [1.06, 5.21, 40.43], [1.37, 6.84, 40.33], [0.57, 1.69, 39.96], [-0.29, 4.71, 39.66], [2.18, 4.34, 39.62], [-2.58, 4.83, 39.24], [0.77, 3.13, 38.07], [-1.52, 3.25, 37.65], [0.17, 7.77, 37.68], [0.39, 0.71, 37.34], [0.98, 5.27, 36.97], [1.29, 6.9, 36.87], [0.47, 1.05, 35.72], [0.77, 2.67, 35.62], [-2.8, 3.08, 35.25], [3.28, 4.7, 34.95], [-1.19, 5.72, 34.91], [0.96, 4.82, 34.51], [-2.7, 4.51, 33.39], [1.97, 3.22, 32.8], [-0.57, 3.66, 32.88], [0.96, 6.2, 32.56], [0.28, 1.17, 32.29], [0.56, 2.77, 32.1], [1.08, 6.57, 30.98], [-2.91, 4.05, 30.93], [0.55, 3.05, 30.46], [-0.24, 5.98, 30.08], [2.36, 5.85, 30.34], [0.15, 0.54, 29.91]], "largest_force_eV_per_A": 0.019}, "notes_on_the_results": {"warnings": ["InP's bare levels, and so the dipole, are those of its partly filled plane, and may be far from a real surface's. So may the line-up, where the crystals hardly bond.", "In r²SCAN's narrower gaps the two crystals' bands overlap, so charge that passes between them may make the offsets too small."]}, "run_times": ["structure search with the learned potential PET-MAD and D3 (240 atoms): 611 s on 16 vCPUs (Intel Xeon).", "r²SCAN+rVV10 potentials and edges of a bulk crystal in our DFT code, 2 runs (2 to 12 atoms): 6 to 13 s each on 16 vCPUs (Intel Xeon).", "HSE06 band edges of a bulk crystal in our DFT code, 2 runs (2 to 12 atoms): 11 to 19 s each on 16 vCPUs (Intel Xeon).", "r²SCAN+rVV10 relaxation of a slab in our DFT code, 5 runs (96 to 240 atoms): 160 to 1,300 s each on 16 vCPUs (AMD EPYC).", "r²SCAN+rVV10 single point of a slab in our DFT code, 5 runs (96 to 240 atoms): 60 to 499 s each on 16 vCPUs (AMD EPYC).", "r²SCAN+rVV10 relaxation of a slab in our DFT code, 2 runs (240 atoms): 907 to 956 s each on 60 vCPUs (AMD EPYC, Intel Xeon).", "r²SCAN+rVV10 single point of a slab in our DFT code, 2 runs (240 atoms): 295 to 306 s each on 60 vCPUs (AMD EPYC, Intel Xeon)."]}